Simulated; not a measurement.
{"property": "how strain changes a point defect's energies", "host": "wurtzite AlN", "formula": "AlN", "defect": "Si on a site of Al paired with a vacancy of N", "symbol": "Si_Al–v_N", "method": "Plane-wave PAW DFT, in a supercell of 300 sites with one k-point at Γ, Gaussian smearing of 0.01 eV and no symmetry, at 0 K and without vibrations, dispersion or spin–orbit coupling. Each charge starts from its own lowest site, structure and spin, which a search of many sites, rebonded shapes and random moves had found in r²SCAN and HSE06, without strain and with an older build. HSE06 relaxed the atoms to 0.005 eV/Å without strain, and to 0.01 at each strain of the series. DD-r²SCAN and r²SCAN each moved the atoms again, without strain. Each method has its own lattice and elastic constants, and its cutoff's middle is 510 eV in HSE06, 570 eV in DD-r²SCAN and 570 eV in r²SCAN. DD-r²SCAN is a dielectric-dependent global hybrid on r²SCAN, whose 23.6% of exact exchange is the inverse of r²SCAN's optical permittivity. G₀W₀ gives only the slope of the host's gap, on r²SCAN's orbitals and lattice and among 6×6×2 k-points, and warned that its gap or screening isn't converged. Each relaxed cell was searched for lower electronic states, with an open shell's net spin held. A strained one starts from the unstrained structure and magnetic order, so another form may come lower under strain. Dipoles come from the stress less the perfect supercell's, averaged over the defect's own symmetry. Charged formation energies have Kumagai and Oba's correction, with r²SCAN's static permittivity and its slope in the strain. Their dipoles take the band edge's own slope, in place of the program's estimated offset.", "known_error": "Against measurements, and as a share of their mean size, HSE06 missed the volumes of 12 dopants in Si, Ge, GaAs and diamond by 20% on average, the pressure shifts of 16 levels in Si, Ge, GaAs and InP by 19%, and the traceless dipoles of 6 defects in Si and diamond by 26%, with every clear sign right. Most of those levels' shifts are largely the band's own. No other host was checked, and so no oxide or nitride.", "definitions": "Strain and stress are positive in tension. The conventional cell's a lies along x and its b in the plane of x and y, and tensors are listed as xx, yy, zz, yz, xz and xy. The elastic dipole is minus the formation energy's slope in the strain, with the atoms' chemical potentials fixed. The relaxation volume is that energy's slope in the pressure, where 1 Å³ is 6.24 meV/GPa. It's the crystal's change of volume at a fixed number of sites. An atom's listed neighbours are only its nearest, and may leave out bonds that are over about a tenth longer. So these volumes and the series leave out the new site that a vacancy's atom may take elsewhere, which its formation volume and enthalpy would include. A charged defect's values depend on where its electrons go, and have the Fermi level tied to the valence band's top unless they name the conduction band. Where a strain splits either edge, dipoles and slopes take its mean, while the series takes the highest valence state and the lowest conduction one. Under biaxial strain the crystal is a film on the named plane with a free face, and under uniaxial stress a bar along the named direction with free sides, both by linear elasticity. Slopes are for the printed orientation under each equivalent plane or direction. The series takes at each sign the one that lowers the energy most, as if the defect could turn. Each charge is oriented and turned by itself, so the difference of two charges' printed slopes needn't be a level's. The values hold only for the printed form and its copies under the host's symmetry. Any form on an unlike site or along an unlike bond (basal instead of along c, or the reverse) wasn't strained, though it can lie close in energy and have slopes of the other sign.", "notes": ["By the search it can also take the charge -4, -3, +2 and +4, at which it wasn't strained."], "host_crystal": {"space_group": "P6_3mc", "a_b_c_Å": {"HSE06": [3.105, 3.105, 4.968], "DD-r²SCAN": [3.094, 3.094, 4.951], "r²SCAN": [3.107, 3.107, 4.979]}, "volume_per_atom_Å3": {"HSE06": 10.37, "DD-r²SCAN": 10.26, "r²SCAN": 10.41}, "bulk_modulus_GPa": {"HSE06": 212, "DD-r²SCAN": 220, "r²SCAN": 210}, "elastic_constants_in_HSE06_GPa": {"C11": 406, "C12": 140, "C13": 110, "C33": 381, "C44": 123, "C66": 133}, "band_gap_eV": {"HSE06": 5.62, "DD-r²SCAN": 6.79, "r²SCAN": 4.91}, "gap_under_pressure_meV_per_GPa": {"HSE06": 43.7, "DD-r²SCAN": 43.8, "r²SCAN": 42.1, "G₀W₀": 47.5}, "dipole_to_add_per_unit_charge_for_the_conduction_band_in_HSE06_eV": [12.2, 12.2, 4.4, 0.0, 0.0, 0.0]}, "states": [{"charge": 1, "net_spin_μB": 1, "structure_in_HSE06": {"point_group_within_0.04_Å": "m", "in_words": "One Si has 3 N at 1.79 Å, and lies on a site of Al, which in the perfect crystal has 4 neighbours at a mean 1.89 Å. A site of N, which in the perfect crystal has 4 neighbours at a mean 1.89 Å, is empty, with 3 Al at 1.86 to 1.92 Å and 1 Si at 1.96 Å from its middle. The largest moments, in μB, are 0.29 on Si, 0.11 on Al and 0.11 on Al.", "nearest_atoms_Å": ["Si 0.80 0.46 0.32", "N 0.80 0.46 2.11", "N 2.26 -0.39 -0.27", "N 0.79 2.15 -0.27", "Al -2.37 0.38 0.22", "Al -0.86 -2.24 0.22", "Al -0.86 -0.49 -2.23"]}, "Bader_charges_and_volumes_in_HSE06": "Si +2.04 e and 9.8 Å³; the perfect host's Al +2.48 e and 3.7 Å³; the perfect host's N -2.48 e and 17.0 Å³", "elastic_dipole_eV": {"HSE06": [-3.7, -8.1, 1.0, 2.0, 3.4, 3.8], "DD-r²SCAN": [-3.6, -8.2, 0.9, 2.0, 3.5, 4.0], "r²SCAN": [-3.3, -7.7, 1.4, 1.9, 3.3, 3.8]}, "relaxation_volume_Å3": {"HSE06": -2.5, "DD-r²SCAN": -2.4, "r²SCAN": -2.2}, "relaxation_volume_with_the_Fermi_level_at_the_conduction_band_Å3": {"HSE06": 4.5, "DD-r²SCAN": 4.6, "r²SCAN": 4.5}, "slopes_of_the_formation_energy": {"meV_per_%_of_biaxial_strain": {"(0 0 1)": {"HSE06": 124, "DD-r²SCAN": 123, "r²SCAN": 117}}, "meV_per_%_of_strain_under_uniaxial_stress": {"[1 0 0], [1 1 0]": {"HSE06": 16, "DD-r²SCAN": 14, "r²SCAN": 13}, "[0 1 0]": {"HSE06": 101, "DD-r²SCAN": 103, "r²SCAN": 98}}}}, {"charge": 0, "net_spin_μB": 0, "structure_in_HSE06": {"point_group_within_0.1_Å": "3m", "in_words": "One Si has 3 N at 1.83 Å, and lies on a site of Al, which in the perfect crystal has 4 neighbours at a mean 1.89 Å. A site of N, which in the perfect crystal has 4 neighbours at a mean 1.89 Å, is empty, with 3 Al at 1.80 Å and 1 Si at 1.92 Å from its middle.", "nearest_atoms_Å": ["Si 0.00 0.00 -0.96", "Al 1.45 -0.83 1.63", "Al -1.44 -0.83 1.63", "Al 0.00 1.67 1.63", "N 1.48 -0.86 -1.60", "N -1.48 -0.86 -1.60", "N 0.00 1.71 -1.60"]}, "elastic_dipole_eV": {"HSE06": [-10.7, -10.7, 10.0, 0.0, 0.0, 0.0], "DD-r²SCAN": [-10.8, -10.8, 10.1, 0.0, 0.0, 0.0], "r²SCAN": [-10.3, -10.3, 9.9, 0.0, 0.0, 0.0]}, "relaxation_volume_Å3": {"HSE06": -2.2, "DD-r²SCAN": -2.1, "r²SCAN": -2.1}, "slopes_of_the_formation_energy": {"meV_per_%_of_biaxial_strain": {"(0 0 1)": {"HSE06": 271, "DD-r²SCAN": 272, "r²SCAN": 260}}, "meV_per_%_of_strain_under_uniaxial_stress": {"[1 0 0], [1 1 0], [0 1 0]": {"HSE06": 96, "DD-r²SCAN": 97, "r²SCAN": 93}}}}, {"charge": -1, "net_spin_μB": 1, "structure_in_HSE06": {"point_group_within_0.04_Å": "m", "in_words": "One Si has 3 N at 1.82 to 1.86 Å, and lies on a site of Al, which in the perfect crystal has 4 neighbours at a mean 1.89 Å. A site of N, which in the perfect crystal has 4 neighbours at a mean 1.89 Å, is empty, with 1 Al at 1.57 Å, 2 Al at 1.82 Å and 1 Si at 1.86 Å from its middle. The host's other largest moves are Al by 0.32 Å. The largest moments, in μB, are 0.20 on Al, 0.14 on Al and 0.14 on Al.", "nearest_atoms_Å": ["Si 0.04 -0.03 -0.93", "Al 1.23 -0.71 1.48", "Al -1.47 -0.88 1.60", "Al 0.03 1.71 1.60", "N 1.48 -0.86 -1.67", "N -1.50 -0.83 -1.60", "N -0.03 1.71 -1.60"]}, "Bader_charges_and_volumes_in_HSE06": "Si +1.57 e and 11.2 Å³", "elastic_dipole_eV": {"HSE06": [-4.8, -1.5, 2.0, 1.8, -3.0, 2.9], "DD-r²SCAN": [-4.6, -1.3, 1.7, 1.8, -3.1, 2.9], "r²SCAN": [-4.6, -1.3, 1.5, 1.7, -2.9, 2.8]}, "relaxation_volume_Å3": {"HSE06": -0.9, "DD-r²SCAN": -0.9, "r²SCAN": -1.0}, "relaxation_volume_with_the_Fermi_level_at_the_conduction_band_Å3": {"HSE06": -7.9, "DD-r²SCAN": -7.9, "r²SCAN": -7.7}, "slopes_of_the_formation_energy": {"meV_per_%_of_biaxial_strain": {"(0 0 1)": {"HSE06": 74, "DD-r²SCAN": 69, "r²SCAN": 67}}, "meV_per_%_of_strain_under_uniaxial_stress": {"[1 0 0], [0 1 0]": {"HSE06": 48, "DD-r²SCAN": 46, "r²SCAN": 45}, "[1 1 0]": {"HSE06": -17, "DD-r²SCAN": -19, "r²SCAN": -18}}}}], "levels": [{"transition": "(+1/0)", "notes": ["These charges' lowest forms are different centres, on unlike sites, along unlike axes or with their parts exchanged. So this level and its shifts hold only if the defect can move from one to the other."], "above_the_valence_band_eV": {"HSE06": 3.74, "DD-r²SCAN": 4.41, "r²SCAN": 3.26}, "growth_of_its_distance_from_the_valence_band_meV_per_GPa": {"HSE06": 2, "DD-r²SCAN": 2, "r²SCAN": 1}, "growth_of_its_distance_from_the_conduction_band_meV_per_GPa": {"HSE06": 42, "DD-r²SCAN": 42, "r²SCAN": 41}}, {"transition": "(0/-1)", "above_the_valence_band_eV": {"HSE06": 4.76, "DD-r²SCAN": 5.27, "r²SCAN": 4.11}, "growth_of_its_distance_from_the_valence_band_meV_per_GPa": {"HSE06": 8, "DD-r²SCAN": 8, "r²SCAN": 7}, "growth_of_its_distance_from_the_conduction_band_meV_per_GPa": {"HSE06": 35, "DD-r²SCAN": 36, "r²SCAN": 35}}], "agreement_of_the_methods": "Each of the defect's volumes and slopes has 3 methods. Of the 16 that aren't close to zero, they agree on every sign, and their range is a median 6% of the largest size. They agree on the order of the charges' volumes.", "series_in_HSE06": {"hydrostatic_pressure": {"volume_change_%": [-1.5, 0.0, 1.5], "pressure_GPa": [3.27, 0.0, -3.08], "band_gap_eV": [5.761, 5.623, 5.485], "charge_+1": {"change_in_formation_energy_meV": [-55, 0, 44], "the_same_at_the_conduction_band_meV": [84, 0, -93], "mean_distance_from_Si_to_its_3_nearest_N_Å": [1.784, 1.791, 1.799], "mean_distance_from_an_empty_site_of_N_to_its_neighbours_Å": [1.878, 1.898, 1.918]}, "charge_0": {"change_in_formation_energy_meV": [-50, 0, 38], "mean_distance_from_Si_to_its_3_nearest_N_Å": [1.821, 1.83, 1.84], "mean_distance_from_an_empty_site_of_N_to_its_neighbours_Å": [1.812, 1.829, 1.847]}, "charge_-1": {"change_in_formation_energy_meV": [-25, 0, 13], "mean_distance_from_Si_to_its_3_nearest_N_Å": [1.841, 1.85, 1.859], "mean_distance_from_an_empty_site_of_N_to_its_neighbours_Å": [1.751, 1.766, 1.781]}, "(+1/0)_between_different_centres_above_the_valence_band_eV": [3.745, 3.74, 3.734], "(0/-1)_above_the_valence_band_eV": [4.788, 4.763, 4.738]}, "biaxial_strain_on_(0 0 1)": {"strain_%": [-2.0, -1.0, 0.0, 1.0, 2.0], "stress_GPa": [-10.51, -5.05, 0.0, 4.65, 8.92], "volume_change_per_unit_strain": 1.42, "band_gap_eV": [6.014, 5.84, 5.623, 5.405, 5.189], "rise_of_the_valence_top_beyond_its_mean_slope_meV": [28, -2, 0, -4, -15], "charge_+1": {"change_in_formation_energy_meV": [-297, -143, 0, 104, 178], "the_same_at_the_conduction_band_meV": [95, 74, 0, -113, -256], "mean_distance_from_Si_to_its_3_nearest_N_Å": [1.779, 1.785, 1.791, 1.797, 1.804], "mean_distance_from_an_empty_site_of_N_to_its_neighbours_Å": [1.863, 1.88, 1.898, 1.916, 1.933]}, "charge_0": {"change_in_formation_energy_meV": [-599, -286, 0, 257, 484], "mean_distance_from_Si_to_its_3_nearest_N_Å": [1.808, 1.819, 1.83, 1.842, 1.855], "mean_distance_from_an_empty_site_of_N_to_its_neighbours_Å": [1.802, 1.814, 1.829, 1.845, 1.863]}, "charge_-1": {"change_in_formation_energy_meV": [-234, -86, 0, 63, 103], "mean_distance_from_Si_to_its_3_nearest_N_Å": [1.827, 1.838, 1.85, 1.862, 1.875], "mean_distance_from_an_empty_site_of_N_to_its_neighbours_Å": [1.747, 1.756, 1.766, 1.777, 1.79]}, "(+1/0)_between_different_centres_above_the_valence_band_eV": [3.437, 3.597, 3.74, 3.892, 4.046], "(0/-1)_above_the_valence_band_eV": [5.128, 4.962, 4.763, 4.57, 4.382]}, "uniaxial_stress_along_[1 0 0]_unless_another_is_named": {"strain_%": [-1.0, 0.0, 1.0], "stress_GPa": [-3.53, 0.0, 3.35], "volume_change_per_unit_strain": 0.51, "band_gap_eV": [5.698, 5.623, 5.544], "charge_+1": {"direction": ["[0 1 0]", null, "[1 0 0]"], "change_in_formation_energy_meV": [-104, 0, 5], "the_same_at_the_conduction_band_meV": [-29, 0, -73], "mean_distance_from_Si_to_its_3_nearest_N_Å": [1.787, 1.791, 1.793], "mean_distance_from_an_empty_site_of_N_to_its_neighbours_Å": [1.892, 1.898, 1.904]}, "charge_0": {"change_in_formation_energy_meV": [-100, 0, 92], "mean_distance_from_Si_to_its_3_nearest_N_Å": [1.826, 1.83, 1.835], "mean_distance_from_an_empty_site_of_N_to_its_neighbours_Å": [1.824, 1.829, 1.835]}, "charge_-1": {"direction": ["[1 0 0]", null, "[1 1 0]"], "change_in_formation_energy_meV": [-55, 0, -19], "mean_distance_from_Si_to_its_3_nearest_N_Å": [1.846, 1.85, 1.854], "mean_distance_from_an_empty_site_of_N_to_its_neighbours_Å": [1.764, 1.766, 1.771]}, "(+1/0)_between_different_centres_above_the_valence_band_eV": [3.744, 3.74, 3.827], "(0/-1)_above_the_valence_band_eV": [4.808, 4.763, 4.651]}}, "run_times": ["HSE06 relaxation and search for lower states of the perfect supercell, in the DFT code (300 atoms): 30 s on one H100.", "HSE06 relaxation and search for lower states, in the DFT code, 3 runs (299 atoms): 38 to 41 s each on one H200.", "HSE06 relaxations and searches for lower states under strain of the perfect supercell, in the DFT code, 5 runs (300 atoms): 50 to 97 s each on one H200.", "HSE06 relaxations and searches for lower states under strain, in the DFT code, 3 runs (299 atoms): 158 to 222 s each on one H200.", "DD-r²SCAN relaxation and search for lower states of the perfect supercell, in the DFT code (300 atoms): 43 s on one H200.", "DD-r²SCAN relaxation and search for lower states, in the DFT code, 3 runs (299 atoms): 43 to 66 s each on one H200.", "r²SCAN relaxation and search for lower states of the perfect supercell, in the DFT code (300 atoms): 66 s on 16 vCPUs (AMD EPYC).", "r²SCAN relaxation and search for lower states, in the DFT code, 3 runs (299 atoms): 161 to 238 s each on 16 vCPUs (AMD EPYC, Intel Xeon)."]}